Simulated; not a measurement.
{"material": "Im-3m Nb(110) on P6₃cm YInO₃(11-20)", "family": "metals on semiconductors and insulators", "design": {"substrate": "YInO3", "film": "Nb", "fit": 1}, "method": "One abrupt interface between two stoichiometric slabs in vacuum, at 0 K, with the film strained to the substrate. Indices are on the axes of each space group's standard setting. Each crystal was relaxed beforehand in r²SCAN+rVV10 in VASP. The learned potential PET-MAD ranked its faces and endings, and with D3 chose the arrangement, and but for magnetic metals and some other magnets set the film's thinning and inner displacements and each slab's far face, which DFT holds as they are. r²SCAN+rVV10 in our DFT code (PAW, 480 eV, dipole correction) relaxed up to 6 Å on each side of the interface, and the same atoms of each slab alone, for up to three pairs of endings. The values are those of the pair with the highest work of separation less the cost of its two cuts, which is the potential's less what the bare slabs gain in DFT. Band edges are those of the unstrained bulk crystals in HSE06, plus any spin–orbit shift from r²SCAN in VASP, lined up by the atoms' potentials in each slab's middle, and followed to the interface along any field there.", "check_against_measurements": {"summary": "The barriers were compared with published measurements on 249 pairs, whatever face was measured and with a pair's two barriers related by its measured gap, and were 0.45 eV off for electrons and 0.53 for holes (root mean square), with the largest misses on wide gaps. Their differences between two substrates under one metal beat predicting none, though for electrons only narrowly without the gaps of over 5 eV, but those between two metals on one substrate didn't: they were 0.44 eV off against 0.38, though 70% of those measured at 0.2 eV or more had the right sign. The works were compared with those of 62 pairs, mostly from liquid drops on ceramics or glass and then raised by 28% (the median by which the solid metals' calculated surface energies exceed their liquids' measured surface tensions), and were 0.76 J/m² too high on average, most of all on nitrides, SiC and diamond, and their differences were worse than predicting none (1.04 against 0.54 J/m²). The dipole is unchecked. Where two metals' barriers were calculated to differ by 0.65 eV or more, the measured difference was typically a third of that, so a ranking of metals is the calculation's, and may not hold in real contacts. The 25 electron barriers that were calculated at 0.6 eV or less, with 1.5 eV or more for holes, were 0.5 eV too low on average. About a fifth of the library was added after this comparison: most of its magnets, ordered alloys and semimetals, every crystal of over 24 atoms, and those with Pr, Nd or a noble gas. Eleven electron barriers with those metals, seven of them Cr's, were then 0.77 eV off, or 0.43 without Cr on BN, which was 2.2 eV too low. Three more were stopped unfinished.", "properties": {"electron barrier": {"bar": "missed, with an error in a change of substrate of 0.63 eV, against a bar of 0.40 and 1.31 for predicting no change", "least_change_taken_as_resolved": "0.65 eV"}, "hole barrier": {"bar": "missed, with an error in a change of substrate of 0.80 eV, against a bar of 0.40 and 1.71 for predicting no change", "least_change_taken_as_resolved": "0.8 eV"}}, "failed": {"a barrier's change between two metals on one substrate": "an error of 0.44 eV, against a bar of 0.40 and 0.38 for predicting no change", "work of separation": "an error in a change of 1.04 J/m², against a bar of 0.45 and 0.54 for predicting no change"}}, "known_limit": "Against measurements of liquid metals on crystals with a gap, this method's works of separation did worse than predicting no change. They are those of ideal, clean faces, and can be many times the measured ones, above all on diamond, SiC and nitrides.", "warnings": ["Only those faces of YInO₃ that have small cells were tried, so it may have one of lower energy.", "Nothing tests how far the two crystals would react in time, or whether this interface could be grown. Other faces, endings or oxygen contents can give very different values."], "caution": "Some of these results are doubtful; see the notes after them.", "substrate": {"formula": "YInO3", "space_group": "P6_3cm", "lattice_lengths_A": [6.275, 6.275, 12.263], "face": "(11-20)", "cells_in_the_ending": 1, "outer_planes_before_relaxing": "In₃O₅, O at 0.4 Å, Y₆O₆ at 1.2 Å, In₃O₅ at 2.2 Å", "on_the_relaxed_bare_face": "each element's outermost atom lies at a depth of 0.0 Å for O, 0.2 Å for In and 1.2 Å for Y", "hse06_gap_eV": 3.57, "r2scan_rvv10_gap_without_spin_orbit_coupling_eV": 2.59, "spin_orbit_coupling_included": true, "bare_ionisation_energy_eV": 6.85, "bare_electron_affinity_eV": 3.27}, "film": {"formula": "Nb", "space_group": "Im-3m", "lattice_lengths_A": [3.294, 3.294, 3.294], "face": "(110)", "cells_in_the_ending": 1, "outer_planes_before_relaxing": "Nb, Nb at 2.3 Å", "note": "The lattice lengths are the unstrained crystal's, and the bare levels the strained film's.", "bare_work_function_eV": 4.77}, "fit": "18 cells of Nb(110) on 1 of YInO₃(11-20), with [1-1-3] along [1-100], in 133.3 Å² and 270 atoms; the film is strained by +0.6% and −4.0% in the plane and +3.1% along its normal", "values": {"electron_barrier_eV": 0.23, "hole_barrier_eV": 3.34, "work_of_separation_J_per_m2": 2.31, "shortest_distance_across_A": 2.01, "interface_dipole_eV": 1.26}, "standard_errors": {"electron_barrier_eV": 0.2, "hole_barrier_eV": 0.2, "interface_dipole_eV": 0.2}, "definitions": {"electron_barrier_eV": "The substrate's conduction edge less the Fermi level.", "hole_barrier_eV": "The Fermi level less the substrate's valence edge.", "work_of_separation_J_per_m2": "The energy to part the interface into two relaxed slabs, with the film still strained.", "shortest_distance_across_A": "The shortest distance between an atom of the substrate and one of the film.", "interface_dipole_eV": "How far joining raises the film's levels against the substrate's, from where a common vacuum level puts them.", "standard_errors": "Rough allowances for tied endings, a field in a slab, charge in r²SCAN's bands or a semimetal's gap on the k-mesh. They aren't statistical, and leave out the method's own error."}, "search": ["the learned potential PET-MAD, with D3's dispersion, relaxed 32 placings, and has a work of separation of 2.38 J/m² for this one", "YInO₃ ends, before relaxing and in one cell of its face, in In₃O₅, O at 0.4 Å, Y₆O₆ at 1.2 Å, In₃O₅ at 2.2 Å"], "other_endings": [], "bonding": "shortest distance across 2.01 Å (Nb–O, the film's atom first); contacts within 1.17 times their covalent radii and 0.7 Å of both atoms' shortest: Nb–O 12.0 per nm² at 2.01–2.45 Å, Nb–In 5.3 per nm² at 2.76–3.40 Å, Nb–Y 0.8 per nm² at 3.96 Å", "structure": {"cell_A": [[10.869, 0.0, 0.0], [0.0, 12.263, 0.0], [0.0, 0.0, 43.2]], "symbols": "O O O In In In O O O Y Y Y Y Y Y O O O O O O O O O In In In O O O O O O In In In O O O Y Y Y Y Y Y O O O O O O O O O In In In O O O O O O In In In O O O Y Y Y Y Y Y O O O O O O O O O In In In O O O O O O In In In O O O Y Y Y Y Y Y O O O O O O O O O In In In O O O O O O In In In O O O Y Y Y Y Y Y O O O O O O O O O In In In O O O O O O In In In O O O Y Y Y Y Y Y O O O O O O O O O In In In O O O Nb Nb Nb Nb Nb Nb Nb Nb Nb Nb Nb Nb Nb Nb Nb Nb Nb Nb Nb Nb Nb Nb Nb Nb Nb Nb Nb Nb Nb Nb Nb Nb Nb Nb Nb Nb Nb Nb Nb Nb Nb Nb Nb Nb Nb Nb Nb Nb Nb Nb Nb Nb Nb Nb Nb Nb Nb Nb Nb Nb Nb Nb Nb Nb Nb Nb Nb Nb Nb Nb Nb Nb Nb Nb Nb Nb Nb Nb Nb Nb Nb Nb Nb Nb Nb Nb Nb Nb Nb Nb", "substrate_atoms": 180, "positions_from_the_learned_potential_A": [[0.0, 7.45, 6.92], [7.38, 11.36, 7.06], [3.5, 11.36, 7.06], [0.0, 9.47, 7.17], [7.25, 9.35, 7.18], [3.63, 9.35, 7.17], [7.14, 7.33, 7.1], [3.74, 7.34, 7.1], [0.0, 11.48, 7.21], [5.44, 12.05, 8.23], [5.44, 6.12, 8.14], [1.85, 0.36, 8.17], [9.1, 6.65, 8.18], [9.02, 0.36, 8.17], [1.78, 6.65, 8.18], [5.44, 3.82, 8.13], [5.44, 9.69, 8.23], [1.82, 2.72, 8.09], [9.07, 9.06, 8.22], [9.05, 2.72, 8.09], [1.81, 9.06, 8.22], [0.0, 5.35, 8.89], [3.85, 1.12, 9.04], [7.02, 1.12, 9.04], [3.62, 3.26, 9.0], [7.25, 3.26, 9.0], [0.0, 3.21, 8.99], [3.39, 5.39, 9.17], [7.48, 5.39, 9.17], [0.0, 1.06, 9.31], [5.44, 7.25, 10.03], [2.0, 11.48, 10.12], [8.87, 11.48, 10.12], [5.44, 9.35, 10.28], [1.82, 9.41, 10.27], [9.05, 9.41, 10.27], [1.63, 7.3, 10.3], [9.24, 7.3, 10.3], [5.44, 11.43, 10.41], [0.0, 12.23, 11.24], [0.0, 6.01, 11.23], [7.24, 0.44, 11.23], [3.61, 6.46, 11.23], [3.63, 0.44, 11.24], [7.26, 6.46, 11.23], [0.0, 3.62, 11.18], [0.0, 9.81, 11.25], [7.25, 2.94, 11.19], [3.62, 9.0, 11.25], [3.62, 2.94, 11.19], [7.25, 9.0, 11.25], [5.43, 5.33, 12.09], [9.21, 1.15, 12.19], [1.66, 1.15, 12.19], [9.06, 3.25, 12.27], [1.81, 3.25, 12.27], [5.43, 3.25, 12.27], [8.9, 5.33, 12.37], [1.97, 5.33, 12.37], [5.43, 1.15, 12.45], [0.0, 7.28, 13.15], [7.4, 11.46, 13.23], [3.46, 11.46, 13.23], [0.0, 9.38, 13.32], [7.25, 9.38, 13.32], [3.62, 9.38, 13.32], [7.1, 7.28, 13.41], [3.77, 7.28, 13.41], [0.0, 11.46, 13.5], [5.43, 12.2, 14.37], [5.43, 6.07, 14.37], [1.81, 0.37, 14.37], [9.06, 6.51, 14.37], [9.06, 0.37, 14.37], [1.81, 6.51, 14.37], [5.43, 3.65, 14.37], [5.43, 9.78, 14.37], [1.81, 2.91, 14.37], [9.06, 9.04, 14.37], [9.06, 2.91, 14.37], [1.81, 9.04, 14.37], [0.0, 5.33, 15.23], [3.77, 1.15, 15.32], [7.1, 1.15, 15.32], [3.62, 3.25, 15.41], [7.25, 3.25, 15.41], [0.0, 3.25, 15.41], [3.46, 5.33, 15.5], [7.4, 5.33, 15.5], [0.0, 1.15, 15.59], [5.43, 7.28, 16.28], [1.97, 11.46, 16.37], [8.9, 11.46, 16.37], [5.43, 9.38, 16.46], [1.81, 9.38, 16.46], [9.06, 9.38, 16.46], [1.66, 7.28, 16.54], [9.21, 7.28, 16.54], [5.43, 11.46, 16.64], [0.0, 12.2, 17.5], [0.0, 6.07, 17.5], [7.25, 0.37, 17.5], [3.62, 6.51, 17.5], [3.62, 0.37, 17.5], [7.25, 6.51, 17.5], [0.0, 3.65, 17.5], [0.0, 9.78, 17.5], [7.25, 2.91, 17.5], [3.62, 9.04, 17.5], [3.62, 2.91, 17.5], [7.25, 9.04, 17.5], [5.43, 5.33, 18.37], [9.21, 1.15, 18.46], [1.66, 1.15, 18.46], [9.06, 3.25, 18.55], [1.81, 3.25, 18.55], [5.43, 3.25, 18.55], [8.9, 5.33, 18.64], [1.97, 5.33, 18.64], [5.43, 1.15, 18.72], [0.0, 7.28, 19.42], [7.4, 11.46, 19.5], [3.46, 11.46, 19.5], [0.0, 9.38, 19.59], [7.25, 9.38, 19.59], [3.62, 9.38, 19.59], [7.08, 7.28, 19.71], [3.77, 7.29, 19.7], [0.03, 11.46, 19.78], [5.45, 12.15, 20.57], [5.4, 6.05, 20.61], [1.85, 0.43, 20.58], [9.06, 6.51, 20.57], [9.06, 0.38, 20.54], [1.82, 6.52, 20.59], [5.38, 3.66, 20.64], [5.43, 9.73, 20.77], [1.89, 2.93, 20.63], [9.06, 9.07, 20.7], [9.06, 2.96, 20.62], [1.81, 9.05, 20.75], [0.03, 5.36, 21.46], [3.87, 1.1, 21.54], [7.1, 1.1, 21.5], [3.63, 3.21, 21.96], [7.21, 3.25, 21.59], [0.06, 3.24, 21.6], [3.42, 5.34, 21.85], [7.37, 5.36, 21.82], [10.82, 1.13, 21.78], [5.32, 7.31, 22.61], [1.99, 11.43, 22.64], [8.9, 11.46, 22.58], [5.43, 9.41, 22.97], [1.77, 9.37, 22.93], [9.07, 9.38, 22.83], [1.63, 7.3, 22.89], [9.23, 7.29, 22.78], [5.49, 11.5, 22.97], [10.86, 12.13, 23.54], [10.82, 6.02, 23.62], [7.31, 0.36, 23.58], [3.51, 6.52, 23.73], [3.57, 0.36, 23.59], [7.24, 6.68, 23.61], [10.44, 3.77, 23.57], [10.81, 9.86, 24.0], [7.48, 2.62, 23.57], [3.58, 9.02, 24.16], [2.21, 2.12, 23.33], [7.31, 9.0, 24.02], [5.77, 6.58, 25.45], [9.3, 0.46, 25.09], [1.21, 12.08, 25.48], [8.86, 3.37, 24.88], [1.2, 3.03, 24.83], [5.43, 3.1, 24.52], [8.62, 5.71, 25.06], [1.87, 5.17, 24.61], [4.36, 11.73, 25.56], [7.7, 2.47, 36.28], [9.21, 1.79, 34.0], [7.7, 2.47, 31.59], [9.21, 1.72, 29.25], [7.56, 2.45, 27.14], [8.3, 12.01, 36.28], [9.82, 11.33, 34.0], [8.31, 12.0, 31.59], [9.81, 11.27, 29.07], [8.3, 12.06, 26.76], [8.91, 9.29, 36.28], [10.42, 8.6, 34.0], [8.91, 9.28, 31.59], [10.4, 8.63, 29.09], [8.79, 9.29, 26.51], [9.51, 6.56, 36.28], [0.16, 5.88, 34.0], [9.52, 6.55, 31.59], [0.18, 5.95, 29.22], [9.48, 6.56, 26.78], [10.12, 3.84, 36.28], [0.76, 3.15, 34.0], [10.12, 3.83, 31.59], [0.78, 3.14, 29.3], [10.27, 3.86, 27.21], [10.72, 1.11, 36.28], [1.36, 0.43, 34.0], [10.72, 1.1, 31.59], [1.31, 0.33, 29.22], [10.72, 1.04, 26.74], [0.45, 10.65, 36.28], [1.97, 9.96, 34.0], [0.46, 10.64, 31.59], [1.95, 9.94, 29.05], [0.35, 10.44, 26.57], [1.06, 7.92, 36.28], [2.57, 7.24, 34.0], [1.06, 7.92, 31.59], [2.56, 7.31, 29.14], [1.08, 7.86, 26.81], [1.66, 5.2, 36.28], [3.17, 4.51, 34.0], [1.67, 5.19, 31.59], [3.19, 4.6, 29.3], [1.83, 5.28, 26.61], [2.27, 2.47, 36.28], [3.78, 1.79, 34.0], [2.27, 2.47, 31.59], [3.8, 1.7, 29.33], [2.41, 2.46, 27.28], [2.87, 12.01, 36.28], [4.38, 11.33, 34.0], [2.87, 12.0, 31.59], [4.38, 11.25, 29.16], [2.76, 11.96, 26.84], [3.47, 9.29, 36.28], [4.99, 8.6, 34.0], [3.48, 9.28, 31.59], [4.98, 8.65, 29.1], [3.45, 9.19, 26.3], [4.08, 6.56, 36.28], [5.59, 5.88, 34.0], [4.08, 6.55, 31.59], [5.61, 5.97, 29.19], [4.2, 6.61, 26.88], [4.68, 3.84, 36.28], [6.19, 3.15, 34.0], [4.68, 3.83, 31.59], [6.19, 3.18, 29.27], [4.62, 3.86, 27.09], [5.29, 1.11, 36.28], [6.8, 0.43, 34.0], [5.29, 1.1, 31.59], [6.77, 0.36, 29.22], [5.2, 1.13, 26.83], [5.89, 10.65, 36.28], [7.4, 9.96, 34.0], [5.89, 10.64, 31.59], [7.42, 9.95, 29.11], [5.82, 10.76, 26.73], [6.49, 7.92, 36.28], [8.01, 7.24, 34.0], [6.5, 7.92, 31.59], [8.01, 7.29, 29.12], [6.53, 8.08, 26.77], [7.1, 5.2, 36.28], [8.61, 4.51, 34.0], [7.1, 5.19, 31.59], [8.6, 4.57, 29.23], [7.06, 5.24, 26.71]], "relaxed_positions_A": [[0.0, 7.45, 6.92], [7.38, 11.36, 7.06], [3.5, 11.36, 7.06], [0.0, 9.47, 7.17], [7.25, 9.35, 7.18], [3.63, 9.35, 7.17], [7.14, 7.33, 7.1], [3.74, 7.34, 7.1], [0.0, 11.48, 7.21], [5.44, 12.05, 8.23], [5.44, 6.12, 8.14], [1.85, 0.36, 8.17], [9.1, 6.65, 8.18], [9.02, 0.36, 8.17], [1.78, 6.65, 8.18], [5.44, 3.82, 8.13], [5.44, 9.69, 8.23], [1.82, 2.72, 8.09], [9.07, 9.06, 8.22], [9.05, 2.72, 8.09], [1.81, 9.06, 8.22], [0.0, 5.35, 8.89], [3.85, 1.12, 9.04], [7.02, 1.12, 9.04], [3.62, 3.26, 9.0], [7.25, 3.26, 9.0], [0.0, 3.21, 8.99], [3.39, 5.39, 9.17], [7.48, 5.39, 9.17], [0.0, 1.06, 9.31], [5.44, 7.25, 10.03], [2.0, 11.48, 10.12], [8.87, 11.48, 10.12], [5.44, 9.35, 10.28], [1.82, 9.41, 10.27], [9.05, 9.41, 10.27], [1.63, 7.3, 10.3], [9.24, 7.3, 10.3], [5.44, 11.43, 10.41], [0.0, 12.23, 11.24], [0.0, 6.01, 11.23], [7.24, 0.44, 11.23], [3.61, 6.46, 11.23], [3.63, 0.44, 11.24], [7.26, 6.46, 11.23], [0.0, 3.62, 11.18], [0.0, 9.81, 11.25], [7.25, 2.94, 11.19], [3.62, 9.0, 11.25], [3.62, 2.94, 11.19], [7.25, 9.0, 11.25], [5.43, 5.33, 12.09], [9.21, 1.15, 12.19], [1.66, 1.15, 12.19], [9.06, 3.25, 12.27], [1.81, 3.25, 12.27], [5.43, 3.25, 12.27], [8.9, 5.33, 12.37], [1.97, 5.33, 12.37], [5.43, 1.15, 12.45], [0.0, 7.28, 13.15], [7.4, 11.46, 13.23], [3.46, 11.46, 13.23], [0.0, 9.38, 13.32], [7.25, 9.38, 13.32], [3.62, 9.38, 13.32], [7.1, 7.28, 13.41], [3.77, 7.28, 13.41], [0.0, 11.46, 13.5], [5.43, 12.2, 14.37], [5.43, 6.07, 14.37], [1.81, 0.37, 14.37], [9.06, 6.51, 14.37], [9.06, 0.37, 14.37], [1.81, 6.51, 14.37], [5.43, 3.65, 14.37], [5.43, 9.78, 14.37], [1.81, 2.91, 14.37], [9.06, 9.04, 14.37], [9.06, 2.91, 14.37], [1.81, 9.04, 14.37], [0.0, 5.33, 15.23], [3.77, 1.15, 15.32], [7.1, 1.15, 15.32], [3.62, 3.25, 15.41], [7.25, 3.25, 15.41], [0.0, 3.25, 15.41], [3.46, 5.33, 15.5], [7.4, 5.33, 15.5], [0.0, 1.15, 15.59], [5.43, 7.28, 16.28], [1.97, 11.46, 16.37], [8.9, 11.46, 16.37], [5.43, 9.38, 16.46], [1.81, 9.38, 16.46], [9.06, 9.38, 16.46], [1.66, 7.28, 16.54], [9.21, 7.28, 16.54], [5.43, 11.46, 16.64], [0.0, 12.2, 17.5], [0.0, 6.07, 17.5], [7.25, 0.37, 17.5], [3.62, 6.51, 17.5], [3.62, 0.37, 17.5], [7.25, 6.51, 17.5], [0.0, 3.65, 17.5], [0.0, 9.78, 17.5], [7.25, 2.91, 17.5], [3.62, 9.04, 17.5], [3.62, 2.91, 17.5], [7.25, 9.04, 17.5], [5.43, 5.33, 18.37], [9.21, 1.15, 18.46], [1.66, 1.15, 18.46], [9.06, 3.25, 18.55], [1.81, 3.25, 18.55], [5.43, 3.25, 18.55], [8.9, 5.33, 18.64], [1.97, 5.33, 18.64], [5.43, 1.15, 18.72], [0.0, 7.28, 19.42], [7.4, 11.46, 19.5], [3.46, 11.46, 19.5], [0.0, 9.38, 19.59], [7.25, 9.38, 19.59], [3.62, 9.38, 19.59], [7.08, 7.28, 19.69], [3.77, 7.28, 19.67], [0.03, 11.46, 19.77], [5.44, 12.16, 20.6], [5.39, 6.04, 20.63], [1.85, 0.44, 20.63], [9.05, 6.51, 20.59], [9.06, 0.39, 20.57], [1.82, 6.52, 20.6], [5.39, 3.66, 20.63], [5.42, 9.75, 20.74], [1.89, 2.91, 20.63], [9.06, 9.05, 20.64], [9.07, 2.94, 20.62], [1.82, 9.04, 20.72], [0.04, 5.36, 21.45], [3.85, 1.11, 21.55], [7.09, 1.12, 21.49], [3.65, 3.21, 21.99], [7.21, 3.25, 21.62], [0.06, 3.24, 21.63], [3.41, 5.33, 21.82], [7.37, 5.36, 21.82], [10.82, 1.12, 21.82], [5.28, 7.27, 22.6], [2.02, 11.46, 22.66], [8.88, 11.5, 22.57], [5.37, 9.41, 22.92], [1.8, 9.38, 22.88], [9.05, 9.39, 22.76], [1.65, 7.29, 22.85], [9.22, 7.27, 22.73], [5.46, 11.52, 22.96], [10.84, 12.08, 23.6], [10.82, 6.08, 23.62], [7.31, 0.34, 23.6], [3.5, 6.51, 23.73], [3.59, 0.37, 23.65], [7.23, 6.71, 23.63], [10.46, 3.82, 23.58], [10.83, 9.86, 23.72], [7.54, 2.6, 23.58], [3.58, 9.0, 24.15], [2.22, 2.16, 23.36], [7.24, 8.97, 23.72], [5.86, 6.67, 25.54], [9.24, 0.47, 25.16], [1.19, 12.05, 25.56], [8.87, 3.44, 24.89], [1.19, 3.06, 24.86], [5.49, 3.12, 24.54], [8.69, 5.82, 25.12], [1.85, 5.21, 24.66], [4.28, 11.48, 25.62], [7.73, 2.49, 36.39], [9.24, 1.8, 34.11], [7.73, 2.48, 31.7], [9.23, 1.76, 29.3], [7.59, 2.46, 27.13], [8.33, 12.03, 36.39], [9.84, 11.34, 34.11], [8.34, 12.02, 31.7], [9.82, 11.27, 29.26], [8.32, 12.07, 26.85], [8.94, 9.3, 36.39], [10.45, 8.62, 34.11], [8.94, 9.3, 31.7], [10.45, 8.62, 29.27], [8.92, 9.3, 26.9], [9.54, 6.58, 36.39], [0.18, 5.89, 34.11], [9.54, 6.57, 31.7], [0.23, 5.95, 29.3], [9.59, 6.53, 26.85], [10.14, 3.85, 36.39], [0.79, 3.17, 34.11], [10.15, 3.85, 31.7], [0.8, 3.17, 29.37], [10.26, 3.85, 27.25], [10.75, 1.13, 36.39], [1.39, 0.44, 34.11], [10.75, 1.12, 31.7], [1.33, 0.39, 29.31], [10.78, 1.07, 26.84], [0.48, 10.66, 36.39], [1.99, 9.98, 34.11], [0.49, 10.66, 31.7], [1.99, 9.93, 29.2], [0.43, 10.53, 26.89], [1.09, 7.94, 36.39], [2.6, 7.25, 34.11], [1.09, 7.93, 31.7], [2.64, 7.31, 29.23], [1.14, 7.91, 26.93], [1.69, 5.21, 36.39], [3.2, 4.53, 34.11], [1.69, 5.21, 31.7], [3.22, 4.62, 29.36], [1.83, 5.32, 26.67], [2.29, 2.49, 36.39], [3.81, 1.8, 34.11], [2.3, 2.48, 31.7], [3.83, 1.74, 29.41], [2.45, 2.52, 27.31], [2.9, 12.03, 36.39], [4.41, 11.34, 34.11], [2.9, 12.02, 31.7], [4.38, 11.29, 29.28], [2.78, 12.02, 26.95], [3.5, 9.3, 36.39], [5.01, 8.62, 34.11], [3.5, 9.3, 31.7], [5.03, 8.67, 29.22], [3.53, 9.27, 26.31], [4.11, 6.58, 36.39], [5.62, 5.89, 34.11], [4.11, 6.57, 31.7], [5.68, 5.97, 29.27], [4.27, 6.6, 26.94], [4.71, 3.85, 36.39], [6.22, 3.17, 34.11], [4.71, 3.85, 31.7], [6.21, 3.17, 29.32], [4.69, 3.88, 27.12], [5.31, 1.13, 36.39], [6.82, 0.44, 34.11], [5.32, 1.12, 31.7], [6.78, 0.4, 29.3], [5.21, 1.08, 26.91], [5.92, 10.66, 36.39], [7.43, 9.98, 34.11], [5.92, 10.66, 31.7], [7.43, 9.99, 29.28], [5.87, 10.75, 26.86], [6.52, 7.94, 36.39], [8.03, 7.25, 34.11], [6.52, 7.93, 31.7], [8.07, 7.31, 29.25], [6.58, 8.12, 26.92], [7.12, 5.21, 36.39], [8.64, 4.53, 34.11], [7.13, 5.21, 31.7], [8.63, 4.57, 29.33], [7.09, 5.26, 26.78]], "largest_force_eV_per_A": 0.014}, "notes_on_the_results": {"warnings": ["The Fermi level has reached r²SCAN's own conduction band, whose carriers hold it back, so the barriers are less sure. The edges are read just behind the relaxed atoms.", "The joined cell has rearranged, moving an atom of O in YInO₃ by 2.3 Å, and another search could end elsewhere.", "The crystals have begun to react or mix, and the values include that. These atoms have lost at least half of their shortest bonds to their own crystal, and are bonded to the other: 2 O of YInO₃ (from Y to Nb), 1 In of YInO₃ (from O to Nb) and 1 O of YInO₃ (from In to Nb)."]}, "run_times": ["structure search with the learned potential PET-MAD and D3 (270 atoms): 502 s on 16 vCPUs (AMD EPYC).", "r²SCAN+rVV10 potentials and edges of a bulk crystal in our DFT code (30 atoms): 14 s on 16 vCPUs (Intel Xeon).", "HSE06 band edges of a bulk crystal in our DFT code (30 atoms): 16 s on 60 vCPUs (AMD EPYC).", "r²SCAN+rVV10 relaxation of a slab in our DFT code, 3 runs (90 to 270 atoms): 164 to 2,012 s each on 16 vCPUs (AMD EPYC, Intel Xeon).", "r²SCAN+rVV10 single point of a slab in our DFT code (270 atoms): 293 s on 60 vCPUs (AMD EPYC).", "r²SCAN+rVV10 single point of a slab in our DFT code, 2 runs (90 to 180 atoms): 133 to 221 s each on 16 vCPUs (Intel Xeon)."]}